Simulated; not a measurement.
{"formula": "PbHg4F10", "space_group": "I4/m", "property": "Bader charges", "method": {"name": "r²SCAN, with Bader's analysis of the density", "program": "our DFT code", "known_error": "In our tests on over 100 crystals, our DFT code's and VASP's mean charges of an element differed by 0.01 e in the median, and by about 0.3 e at most, in perchlorates, where our DFT code's match a calculation with all the electrons."}, "notes": ["A Bader charge is not an oxidation state: in a salt it's usually smaller, and in an alloy it also counts how the atoms share the space.", "Our own script averages the atoms' charges, and gives any maximum of the density on a bond between two like atoms of a non-metal or metalloid to those atoms.", "The values leave out spin–orbit coupling.", "The remaining notes are on the crystal's structure and ground state.", "Without spin–orbit coupling, the gap in r²SCAN of a halide of Tl or Pb is typically about 10% too narrow."], "structure": {"cell": {"a": 8.876, "c": 5.615}, "sites": [["Pb", "2a", 0, 0, 0], ["Hg", "8h", 0.1974, 0.401, 0], ["F", "4d", 0, 0.5, 0.25], ["F", "16i", 0.1017, 0.2058, 0.2561]], "relaxed_in": "r²SCAN", "starting_structure": "a guess, made by putting other elements into another crystal's structure, and relaxing or resizing it with learned potentials"}, "values": {"mean_charges_e": {"Pb": 1.66, "Hg": 1.37, "F": -0.71}, "mean_basin_volumes_Å3": {"Pb": 19.7, "Hg": 17.5, "F": 13.1}}, "ground_state": {"method": "r²SCAN", "program": "our DFT code", "energy_above_hull_meV_per_atom": 0, "magnetic_order": "none"}, "run_times": {"this_property": ["Our DFT code, r²SCAN single point with Bader charges (15 atoms, 180 k-points): 27 s on 4 vCPUs (Intel Xeon)."]}}